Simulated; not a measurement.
{"title": "Ga (adatom) + As (top layer) → Ga (top layer) + As (adatom), on Si(001)-2×1, with its top layer of As", "sort": "incorporation of an adatom", "process": "epitaxy on Si from the vapour, or its doping, pretreatment or contamination", "equation": "Ga (adatom) + As (top layer) → Ga (top layer) + As (adatom)", "surface": "Si(001)-2×1, with its top layer of As: rows of dimers, eight to a cell. It is clean.", "series": [{"series": "incorporation of an adatom, as the dopant changes (crystal: Si; face: (001)-2×1; cover: none; top layers: with its top layer of As)", "what_changes": "the dopant", "here": "Ga"}, {"series": "incorporation of an adatom, as the top layers change (dopant: Ga; crystal: Si; face: (001)-2×1; cover: none)", "what_changes": "the top layers", "here": "with its top layer of As"}], "method": {"slab": "The slab has 7 atomic layers, and was built at the bulk's r²SCAN+rVV10 lattice constants. Its lowest two layers are held, as is the underside's ending of H. The top's reconstruction and cover were chosen, and weren't tested against others. For this record DFT relaxed all but the 64 held atoms of the slab's 145 (GaSi₉₆As₁₆H₃₂), in a periodic cell of 15.37 by 15.37 Å at 90° (2.36 nm²) that is 25 Å high.", "dft": "Plane-wave PAW DFT in our DFT code, with a cutoff of 510 eV (around which the plane waves fade out), the single k-point (0.25, 0.25), Gaussian smearing of 0.02 eV and a dipole correction. Structures were converged on r²SCAN+rVV10's own forces, to 0.03 eV/Å unless a doubt says otherwise, by our optimiser, in which a learned potential only chooses the next point. Each energy is then a single point with a search for lower electronic states, magnetic ones included. The values in HSE06-D3(BJ), rev-vdW-DF2 and RPBE are such single points on r²SCAN+rVV10's structures, and not those methods' own minima or saddles. RPBE has no dispersion term, so can put a state that dispersion binds, as it does a large adsorbed molecule, far too high.", "search": "Where a state's sites or forms were searched, that was done with the potential PET-MAD (PET-MAD-S 1.6, learned from r²SCAN without spin), with D3(BJ) added. DFT relaxed the lowest few, and its lowest is given, passing over any that were seen to have split or swapped atoms. A lower form may exist. Further starts, with the atom inside an opened dimer, were built by rule.", "warnings": "The optimiser's points go through the program's interface for dynamics, which can warn of a trajectory's energy whenever the search jumps to an unrelated structure. A real change of electronic state at a given structure shows against its single point, and is then listed as a doubt."}, "known_errors": ["This sort of energy hasn't been checked against measurements.", "On our structures, mostly of non-metals, VASP's single points repeated 133 of r²SCAN+rVV10's barriers to 0.008 eV on average (1% of their mean size), and 159 reaction energies to 0.012 eV (1%). A finer k-mesh moved such values by under 0.01 eV on average (under 1%), and by 0.17 eV at most.", "Energies are electronic ones, extrapolated to no smearing, with no zero-point, thermal or entropy terms and no spin–orbit coupling. They hold for this slab and coverage, and the slab's size wasn't varied for this case."], "doubts": ["Some of these results are doubtful; see the notes after them."], "values": [{"quantity": "incorporation energy", "definition": "The change in energy as an adatom of Ga and one As atom of the top layer swap roles, which is negative where that is favoured. Each adatom is in the lowest place that was found near the site, other than those in which it enters the lattice, which can be lower, and apart from any that only this narrow cell allows. The displaced atom is kept out of the dopant's own bonds to the layer below, where it can lie lower. No path between the two was calculated.", "eV": {"r²SCAN+rVV10": 0.28, "HSE06-D3(BJ)": 0.31, "rev-vdW-DF2": 0.43, "RPBE": 0.36}, "agreement": "The slab's 3 methods with dispersion agree on the sign, and span 0.15 eV, or 54% of r²SCAN+rVV10's value. RPBE, without dispersion, has the same sign as r²SCAN+rVV10."}], "states": {"about": "All of these are r²SCAN+rVV10's, unless a key names another method. An atom's number is its place in the cell, and a bonded neighbour is any atom within about 1.3 times the sum of the covalent radii, which at a saddle can be a mere contact. Bader's charges are left out where their basins were doubtful, and on a slab with covalent bonds between like atoms, where their signs can mislead. Löwdin's are on another scale, and are too positive by the electrons that their orbitals miss, as their mean shows. Atoms' moments are Hirshfeld's. A slab's gap and edges are those of the whole thin slab at its k-points, surface states and underside included, so they aren't the material's own. Those points omit Γ, so they can overstate even the slab's gap, and serve only to compare states. The dipole is the whole cell's, and is positive where its positive end is on top.", "each": [{"state": "Ga as an adatom", "formula": "GaSi₉₆As₁₆H₃₂", "forms_relaxed_by_dft": 8, "bonded_neighbours_Å": {"Ga145": "As11 2.45, As12 2.45", "As11": "Si23 2.42, Si27 2.44, Ga145 2.45"}, "loewdin_charges_e": {"Ga145": 0.18, "As11": -0.15, "mean of all atoms": 0.04}, "moments_muB": {"cell": 1.0, "Ga145": 0.45, "As11": 0.13, "As12": 0.13}, "gap_eV": {"r²SCAN+rVV10": 0.91, "HSE06-D3(BJ)": 1.17}, "band_edges_from_the_vacuum_eV": {"r²SCAN+rVV10": {"highest_filled": -5.2, "lowest_empty": -4.29}, "HSE06-D3(BJ)": {"highest_filled": -5.29, "lowest_empty": -4.13}}, "dipole_e_Å": -0.53, "positions_Å": "As11 7.39 7.69 15.20; As12 11.83 7.68 15.20; Si23 7.77 5.77 13.77; Si27 7.75 9.62 13.75; Ga145 9.61 8.30 16.03"}, {"state": "Ga in the top layer, and the As atom that it displaced as an adatom nearby", "formula": "GaSi₉₆As₁₆H₃₂", "forms_relaxed_by_dft": 5, "bonded_neighbours_Å": {"As145": "As8 2.44, As7 2.45", "Ga11": "Si27 2.40, Si23 2.41, As12 2.49"}, "loewdin_charges_e": {"As145": 0.08, "Ga11": 0.14, "mean of all atoms": 0.04}, "moments_muB": {"cell": 1.0, "As145": 0.77}, "gap_eV": {"r²SCAN+rVV10": 1.07, "HSE06-D3(BJ)": 1.52}, "band_edges_from_the_vacuum_eV": {"r²SCAN+rVV10": {"highest_filled": -5.75, "lowest_empty": -4.69}, "HSE06-D3(BJ)": {"highest_filled": -5.95, "lowest_empty": -4.43}}, "dipole_e_Å": -0.51, "positions_Å": "As7 7.54 3.73 15.24; As8 11.69 3.84 15.20; Ga11 8.63 7.68 14.69; As12 11.06 7.68 15.22; Si23 7.73 5.63 13.80; Si27 7.81 9.75 13.79; As145 9.64 3.69 16.50"}]}, "notes_on_the_results": {"doubts": ["The slab is bonded otherwise in the state “Ga in the top layer, and the As atom that it displaced as an adatom nearby” than in “Ga as an adatom” (As7–As8 parted), so the energy between them includes that rebuilding."]}, "run_times": ["relaxations with the learned potential PET-MAD and D3(BJ), 2 runs (145 atoms): 162 to 451 s each on 8 vCPUs (Intel Xeon).", "r²SCAN+rVV10 relaxation in our DFT code, with the learned potential PET-MAD choosing the steps, 13 runs (145 atoms): 323 to 864 s each on 16 vCPUs (AMD EPYC, Intel Xeon).", "r²SCAN+rVV10 single point in our DFT code, with a search for lower electronic states, 13 runs (145 atoms): 178 to 707 s each on 16 vCPUs (AMD EPYC, Intel Xeon).", "rev-vdW-DF2 single point in our DFT code, with a search for lower electronic states, 2 runs (145 atoms): 175 to 214 s each on 16 vCPUs (AMD EPYC, Intel Xeon).", "RPBE single point in our DFT code, with a search for lower electronic states, 2 runs (145 atoms): 126 to 178 s each on 16 vCPUs (AMD EPYC).", "HSE06-D3(BJ) single point in our DFT code, with a search for lower electronic states, 2 runs (145 atoms): 24 to 27 s each on one H100."]}